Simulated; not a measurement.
{"material": "I4₁/amd TiO₂(112) on Ia-3 Ho₂O₃(100)", "family": "junctions of semiconductors and insulators", "design": {"substrate": "Ho2O3", "film": "TiO2 I4_1/amd", "fit": 1}, "method": "One abrupt interface between two stoichiometric slabs in vacuum, at 0 K, with the film strained to the substrate. Indices are on the axes of each space group's standard setting. Each crystal was relaxed beforehand in r²SCAN+rVV10 in VASP. The learned potential PET-MAD ranked its faces and endings, and with D3 chose the arrangement, and but for magnetic metals and some other magnets set the film's thinning and inner displacements and each slab's far face, which DFT holds as they are. r²SCAN+rVV10 in our DFT code (PAW, 480 eV, dipole correction) relaxed up to 6 Å on each side of the interface, and the same atoms of each slab alone, for up to three pairs of endings. The values are those of the pair with the highest work of separation less the cost of its two cuts, which is the potential's less what the bare slabs gain in DFT. Band edges are those of the unstrained bulk crystals in HSE06, plus any spin–orbit shift from r²SCAN in VASP, lined up by the atoms' potentials in each slab's middle, and followed to the interface along any field there.", "check_against_measurements": {"summary": "The valence offsets were compared with published measurements on 103 pairs, whatever face was measured, and the conduction offsets on 40, many of them derived from measured gaps. They were 0.91 and 0.93 eV off (root mean square). Half of the valence offsets were within 0.38 eV, but 19 missed by over 1 eV, and the worst by 3.9 eV. Sorted afterwards, those with a face that is said to be made neutral by a partly filled plane, or with a warning of a field, did no better than predicting no change, and those with a gap of over 6 eV were about 1.2 eV off. The work and the dipole are unchecked. About a fifth of the library was added after this comparison: most of its magnets, ordered alloys and semimetals, every crystal of over 24 atoms, and those with Pr, Nd or a noble gas.", "properties": {"valence offset": {"bar": "missed, with a mean error in a change of 0.92 eV, against a bar of 0.35 and 1.76 for predicting no change", "least_change_taken_as_resolved": "0.95 eV"}, "conduction offset": {"bar": "missed, with a mean error in a change of 0.70 eV, against a bar of 0.35 and 1.42 for predicting no change", "least_change_taken_as_resolved": "0.95 eV"}}}, "known_limit": "Where our DFT code holds a lanthanide's 4f shell in the core, it uses pslibrary's PAW files with an added f projector. That projector was set by agreement with VASP, so a repeat in VASP isn't wholly independent. Our DFT code often warns that a k-mesh, which is shifted off Γ, lacks the crystal's symmetry. For 107 bulk crystals with that warning, the HSE06 gaps were within 0.1 eV of VASP's. Its effect on the slabs is untested.", "warnings": ["The 4f electrons of Ho are held in the core, as for a trivalent atom, by pslibrary's PAW files with an added f projector that was set by agreement with VASP.", "Only those faces of Ho₂O₃ that have small cells were tried, so it may have one of lower energy.", "Nothing tests how far the two crystals would react in time, or whether this interface could be grown. Other faces, endings or oxygen contents can give very different values."], "caution": "Some of these results are doubtful; see the notes after them.", "substrate": {"formula": "Ho2O3", "space_group": "Ia-3", "lattice_lengths_A": [10.5, 10.5, 10.5], "face": "(100)", "cells_in_the_ending": 1, "outer_planes_before_relaxing": "O₂, Ho₂ at 1.3 Å, Ho₂ at 1.6 Å, O₆ at 2.4 Å (the cut goes through a plane of O₈, and leaves it partly filled, with O₂)", "on_the_relaxed_bare_face": "each element's outermost atom lies at a depth of 0.0 Å for O and 1.1 Å for Ho", "hse06_gap_eV": 5.54, "r2scan_rvv10_gap_without_spin_orbit_coupling_eV": 4.48, "spin_orbit_coupling_included": true, "bare_ionisation_energy_eV": 7.54, "bare_electron_affinity_eV": 2.01}, "film": {"formula": "TiO2", "space_group": "I4_1/amd", "lattice_lengths_A": [3.785, 3.785, 9.516], "face": "(112)", "cells_in_the_ending": 1, "outer_planes_before_relaxing": "O₂, Ti₂ at 1.0 Å, O₂ at 1.9 Å, O₂ at 2.3 Å", "on_the_relaxed_bare_face": "each element's outermost atom lies at a depth of 0.0 Å for O and 1.0 Å for Ti", "note": "The lattice lengths are the unstrained crystal's, and the bare levels the strained film's.", "hse06_gap_eV": 3.59, "r2scan_rvv10_gap_without_spin_orbit_coupling_eV": 2.48, "spin_orbit_coupling_included": false, "bare_ionisation_energy_eV": 8.71, "bare_electron_affinity_eV": 5.12}, "fit": "4 cells of TiO₂(112) on 1 of Ho₂O₃(100), with [1-10] along [001], in 110.2 Å² and 352 atoms; the film is strained by −1.9% and −3.8% in the plane and +3.3% along its normal", "values": {"valence_offset_eV": -0.53, "conduction_offset_eV": -2.47, "work_of_separation_J_per_m2": 1.54, "shortest_distance_across_A": 1.77, "interface_dipole_eV": 0.64, "alignment": "staggered (type II), with the lower conduction edge in TiO₂ and the higher valence edge in Ho₂O₃"}, "standard_errors": {}, "definitions": {"valence_offset_eV": "The film's valence edge less the substrate's.", "conduction_offset_eV": "The film's conduction edge less the substrate's.", "work_of_separation_J_per_m2": "The energy to part the interface into two relaxed slabs, with the film still strained.", "shortest_distance_across_A": "The shortest distance between an atom of the substrate and one of the film.", "interface_dipole_eV": "How far joining raises the film's levels against the substrate's, from where a common vacuum level puts them."}, "search": ["the learned potential PET-MAD, with D3's dispersion, relaxed 56 placings of 2 pairs of endings, and has a work of separation of 1.56 J/m² for this one", "Ho₂O₃ ends, before relaxing and in one cell of its face, in O₂, Ho₂ at 1.3 Å, Ho₂ at 1.6 Å, O₆ at 2.4 Å (the cut goes through a plane of O₈, and leaves it partly filled, with O₂)", "TiO₂ ends, before relaxing and in one cell of its face, in O₂, Ti₂ at 1.0 Å, O₂ at 1.9 Å, O₂ at 2.3 Å", "the potential has no spin, and was given Y in place of Ho"], "other_endings": ["in the same DFT with Ho₂O₃ ending in O, Ho₂ at 1.3 Å, Ho₂ at 1.6 Å, O₇ at 2.5 Å (the cut goes through a plane of O₈, and leaves it partly filled, with O), which ranks 0.50 J/m² behind: valence offset −2.33 eV, conduction offset −4.27 eV, dipole +0.88 eV and work of separation 1.20 J/m², with a bare ionisation energy of 5.51 eV for Ho₂O₃ and Ti–O nearest across (its joined cell's furthest atom, of O, moved 0.92 Å; less sure, for a field in a slab, states deep in a bare slab's gap and a rearranged bare slab)"], "bonding": "shortest distance across 1.77 Å (Ti–O, the film's atom first); contacts within 1.17 times their covalent radii and 0.7 Å of both atoms' shortest: Ti–O 1.8 per nm² at 1.77–1.79 Å, O–Ho 7.3 per nm² at 2.28–2.97 Å", "structure": {"cell_A": [[10.5, 0.0, 0.0], [0.0, 10.5, 0.0], [0.0, 0.0, 56.0]], "symbols": "O O Ho Ho Ho Ho O O O O O O O O O O Ho Ho Ho Ho Ho Ho Ho Ho O O O O O O O O O O O O Ho Ho Ho Ho Ho Ho Ho Ho O O O O O O O O O O O O Ho Ho Ho Ho Ho Ho Ho Ho O O O O O O O O O O O O Ho Ho Ho Ho Ho Ho Ho Ho O O O O O O O O O O O O Ho Ho Ho Ho Ho Ho Ho Ho O O O O O O O O O O O O Ho Ho Ho Ho Ho Ho Ho Ho O O O O O O O O O O O O Ho Ho Ho Ho Ho Ho Ho Ho O O O O O O O O O O Ho Ho Ho Ho O O O O Ti Ti O O O O Ti Ti O O O O Ti Ti O O O O Ti Ti O O O O Ti Ti O O O O Ti Ti O O O O Ti Ti O O O O Ti Ti O O O O Ti Ti O O O O Ti Ti O O O O Ti Ti O O O O Ti Ti O O O O Ti Ti O O O O Ti Ti O O O O Ti Ti O O O O Ti Ti O O O O Ti Ti O O O O Ti Ti O O O O Ti Ti O O O O Ti Ti O O O O Ti Ti O O O O Ti Ti O O O O Ti Ti O O O O Ti Ti O O O O Ti Ti O O O O Ti Ti O O O O Ti Ti O O O O Ti Ti O O O O Ti Ti O O O O Ti Ti O O O O Ti Ti O O O O Ti Ti O O", "substrate_atoms": 160, "positions_from_the_learned_potential_A": [[8.85, 6.67, 6.76], [3.6, 9.08, 6.76], [4.66, 7.72, 7.93], [9.91, 8.03, 7.93], [2.77, 10.4, 8.2], [8.02, 5.36, 8.2], [1.24, 8.83, 8.95], [9.36, 3.8, 9.07], [6.49, 6.92, 8.95], [4.11, 1.45, 9.07], [3.59, 6.32, 9.14], [8.84, 9.43, 9.14], [6.58, 4.08, 9.48], [1.33, 1.18, 9.47], [9.35, 6.61, 9.53], [4.09, 9.14, 9.53], [7.81, 7.96, 10.5], [7.98, 2.77, 10.42], [2.74, 2.49, 10.42], [2.55, 7.79, 10.5], [5.15, 0.3, 10.56], [10.4, 4.95, 10.56], [0.03, 10.23, 10.44], [5.27, 5.52, 10.44], [9.38, 1.3, 11.56], [4.13, 3.96, 11.56], [6.36, 9.26, 11.6], [1.11, 6.5, 11.6], [3.66, 1.14, 11.89], [1.59, 9.36, 11.88], [6.84, 6.39, 11.88], [8.91, 4.12, 11.89], [3.96, 6.82, 12.0], [6.53, 1.61, 11.8], [9.21, 8.94, 12.01], [1.27, 3.64, 11.8], [2.63, 5.23, 12.8], [7.88, 0.02, 12.8], [10.2, 2.61, 13.14], [0.32, 7.91, 13.15], [5.57, 7.84, 13.15], [4.94, 2.64, 13.14], [7.87, 5.25, 13.51], [2.62, 0.0, 13.51], [6.51, 3.66, 14.31], [3.98, 8.91, 14.31], [1.26, 1.59, 14.31], [9.23, 6.84, 14.31], [6.84, 9.36, 14.44], [8.91, 1.14, 14.44], [3.66, 4.11, 14.44], [1.59, 6.39, 14.44], [1.14, 9.23, 14.77], [6.39, 6.51, 14.77], [4.11, 1.26, 14.77], [9.36, 3.98, 14.77], [2.62, 2.62, 15.8], [2.62, 7.87, 15.8], [7.87, 7.87, 15.8], [7.87, 2.62, 15.8], [0.0, 5.59, 15.8], [5.25, 10.16, 15.8], [5.25, 4.91, 15.8], [0.0, 0.34, 15.8], [4.11, 6.51, 16.83], [9.36, 9.23, 16.83], [1.14, 3.98, 16.83], [6.39, 1.26, 16.83], [8.91, 6.39, 17.16], [6.84, 4.11, 17.16], [1.59, 1.14, 17.16], [3.66, 9.36, 17.16], [9.23, 1.59, 17.28], [1.26, 6.84, 17.28], [3.98, 3.66, 17.28], [6.51, 8.91, 17.28], [7.87, 0.0, 18.08], [2.62, 5.25, 18.08], [4.91, 7.87, 18.42], [5.59, 2.62, 18.42], [0.34, 2.62, 18.42], [10.16, 7.87, 18.42], [2.62, 0.0, 18.76], [7.87, 5.25, 18.76], [1.26, 8.91, 19.56], [9.23, 3.66, 19.56], [6.51, 6.84, 19.56], [3.98, 1.59, 19.56], [1.59, 4.11, 19.69], [3.66, 6.39, 19.69], [8.91, 9.36, 19.69], [6.84, 1.14, 19.69], [6.39, 3.98, 20.02], [1.14, 1.26, 20.02], [9.36, 6.51, 20.02], [4.11, 9.23, 20.02], [7.87, 7.87, 21.05], [7.87, 2.62, 21.05], [2.62, 2.62, 21.05], [2.62, 7.87, 21.05], [5.25, 0.34, 21.05], [0.0, 4.91, 21.05], [0.0, 10.16, 21.05], [5.25, 5.59, 21.05], [9.36, 1.26, 22.08], [4.11, 3.98, 22.08], [6.39, 9.23, 22.08], [1.14, 6.51, 22.08], [3.66, 1.14, 22.41], [1.59, 9.36, 22.41], [6.84, 6.39, 22.41], [8.91, 4.11, 22.41], [3.98, 6.84, 22.53], [6.51, 1.59, 22.53], [9.23, 8.91, 22.53], [1.26, 3.66, 22.53], [2.63, 5.22, 23.36], [7.89, 0.03, 23.35], [10.17, 2.62, 23.72], [0.32, 7.88, 23.73], [5.56, 7.87, 23.72], [4.92, 2.64, 23.71], [7.9, 5.28, 24.06], [2.65, 10.47, 24.06], [6.54, 3.68, 24.8], [4.01, 8.9, 25.07], [1.29, 1.55, 24.8], [9.25, 6.86, 25.07], [6.85, 9.38, 24.98], [8.9, 1.16, 24.94], [3.65, 4.08, 24.93], [1.59, 6.38, 24.98], [1.16, 9.2, 25.28], [6.4, 6.54, 25.27], [4.16, 1.23, 25.29], [9.4, 4.02, 25.32], [2.64, 2.56, 26.36], [2.54, 7.75, 26.43], [7.78, 7.99, 26.42], [7.87, 2.69, 26.37], [0.13, 5.58, 26.39], [5.37, 10.19, 26.37], [5.24, 4.94, 26.36], [10.5, 0.3, 26.36], [3.96, 6.41, 27.29], [9.22, 9.31, 27.3], [1.21, 3.96, 27.39], [6.41, 1.29, 27.46], [6.8, 4.11, 27.7], [1.55, 1.17, 27.71], [9.24, 1.65, 27.75], [1.27, 6.73, 27.83], [4.01, 3.57, 27.76], [6.49, 9.02, 27.83], [7.96, 10.46, 28.68], [2.71, 5.24, 28.69], [5.66, 2.74, 28.93], [0.33, 2.54, 28.87], [1.14, 4.28, 30.21], [7.25, 1.62, 30.19], [2.01, 1.82, 49.23], [0.84, 9.69, 49.24], [1.96, 8.56, 48.23], [0.89, 0.68, 48.23], [0.79, 2.51, 47.17], [2.06, 10.38, 47.17], [4.64, 0.49, 46.96], [3.46, 8.36, 46.96], [4.71, 2.09, 45.87], [3.38, 9.97, 45.87], [3.43, 1.16, 44.85], [4.67, 9.04, 44.86], [2.06, 9.63, 44.5], [0.79, 1.76, 44.49], [2.15, 0.8, 43.48], [0.69, 8.67, 43.48], [0.82, 10.34, 42.45], [2.03, 7.72, 42.46], [4.65, 8.37, 42.1], [3.43, 0.49, 42.09], [4.78, 10.03, 41.07], [3.32, 2.16, 41.07], [3.45, 9.08, 40.04], [4.66, 1.21, 40.05], [2.02, 1.86, 39.69], [0.81, 9.72, 39.68], [2.15, 8.77, 38.66], [0.69, 0.9, 38.66], [0.82, 7.82, 37.64], [2.03, 10.45, 37.64], [4.65, 0.59, 37.28], [3.43, 8.46, 37.27], [4.78, 2.26, 36.25], [3.32, 10.14, 36.25], [3.37, 1.33, 35.26], [4.69, 9.18, 35.22], [2.05, 9.78, 34.86], [0.74, 1.88, 34.81], [2.06, 0.99, 33.9], [0.77, 8.81, 33.88], [0.91, 10.4, 32.75], [1.95, 7.78, 32.76], [4.69, 8.44, 32.52], [3.54, 0.67, 32.67], [4.59, 10.27, 31.55], [3.49, 2.42, 31.63], [3.38, 9.2, 30.57], [4.49, 1.25, 30.44], [2.01, 7.07, 49.23], [0.84, 4.44, 49.24], [1.96, 3.31, 48.23], [0.89, 5.93, 48.23], [0.79, 7.76, 47.17], [2.06, 5.13, 47.17], [4.64, 5.74, 46.96], [3.46, 3.11, 46.96], [4.71, 7.34, 45.87], [3.38, 4.72, 45.87], [3.43, 6.41, 44.85], [4.67, 3.79, 44.86], [2.06, 4.38, 44.5], [0.79, 7.01, 44.49], [2.15, 6.05, 43.48], [0.69, 3.42, 43.48], [0.82, 5.09, 42.45], [2.03, 2.47, 42.46], [4.65, 3.12, 42.1], [3.43, 5.74, 42.09], [4.78, 4.78, 41.07], [3.32, 7.41, 41.07], [3.45, 3.83, 40.04], [4.66, 6.46, 40.05], [2.02, 7.11, 39.69], [0.81, 4.47, 39.68], [2.15, 3.52, 38.66], [0.69, 6.15, 38.66], [0.82, 2.57, 37.64], [2.03, 5.2, 37.64], [4.65, 5.84, 37.28], [3.43, 3.21, 37.27], [4.78, 7.51, 36.25], [3.32, 4.89, 36.25], [3.37, 6.57, 35.32], [4.75, 3.95, 35.3], [2.06, 4.47, 34.87], [0.81, 7.15, 34.9], [2.07, 6.11, 33.94], [0.56, 3.59, 33.72], [0.86, 5.21, 32.79], [1.91, 2.52, 32.64], [4.51, 3.31, 32.76], [3.55, 5.89, 32.8], [4.62, 5.09, 31.67], [3.37, 7.7, 31.56], [3.99, 3.8, 30.42], [4.07, 6.39, 30.41], [7.26, 1.82, 49.23], [6.09, 9.69, 49.24], [7.2, 8.56, 48.23], [6.14, 0.68, 48.23], [6.04, 2.51, 47.17], [7.31, 10.38, 47.17], [9.89, 0.49, 46.96], [8.71, 8.36, 46.96], [9.96, 2.09, 45.87], [8.63, 9.97, 45.87], [8.68, 1.16, 44.85], [9.92, 9.04, 44.86], [7.31, 9.63, 44.5], [6.04, 1.76, 44.49], [7.4, 0.8, 43.48], [5.94, 8.67, 43.48], [6.07, 10.34, 42.45], [7.28, 7.72, 42.46], [9.9, 8.37, 42.1], [8.68, 0.49, 42.09], [10.03, 10.03, 41.07], [8.57, 2.16, 41.07], [8.7, 9.08, 40.04], [9.91, 1.21, 40.05], [7.27, 1.86, 39.69], [6.06, 9.72, 39.68], [7.4, 8.77, 38.66], [5.94, 0.9, 38.66], [6.07, 7.82, 37.64], [7.28, 10.45, 37.64], [9.9, 0.59, 37.28], [8.68, 8.46, 37.27], [10.03, 2.26, 36.25], [8.57, 10.14, 36.25], [8.63, 1.3, 35.26], [9.94, 9.18, 35.23], [7.31, 9.74, 34.84], [6.02, 1.87, 34.84], [7.32, 0.94, 33.84], [6.02, 8.74, 33.88], [6.15, 10.42, 32.71], [7.27, 7.78, 32.7], [9.96, 8.41, 32.54], [8.74, 0.64, 32.6], [9.86, 10.22, 31.62], [8.5, 2.27, 31.27], [8.7, 9.16, 30.51], [9.99, 1.12, 30.46], [7.26, 7.07, 49.23], [6.09, 4.44, 49.24], [7.2, 3.31, 48.23], [6.14, 5.93, 48.23], [6.04, 7.76, 47.17], [7.31, 5.13, 47.17], [9.89, 5.74, 46.96], [8.71, 3.11, 46.96], [9.96, 7.34, 45.87], [8.63, 4.72, 45.87], [8.68, 6.41, 44.85], [9.92, 3.79, 44.86], [7.31, 4.38, 44.5], [6.04, 7.01, 44.49], [7.4, 6.05, 43.48], [5.94, 3.42, 43.48], [6.07, 5.09, 42.45], [7.28, 2.47, 42.46], [9.9, 3.12, 42.1], [8.68, 5.74, 42.09], [10.03, 4.78, 41.07], [8.57, 7.41, 41.07], [8.7, 3.83, 40.04], [9.91, 6.46, 40.05], [7.27, 7.11, 39.69], [6.06, 4.47, 39.68], [7.4, 3.52, 38.66], [5.94, 6.15, 38.66], [6.07, 2.57, 37.64], [7.28, 5.2, 37.64], [9.9, 5.84, 37.28], [8.68, 3.21, 37.27], [10.03, 7.51, 36.25], [8.57, 4.89, 36.25], [8.69, 6.55, 35.22], [9.92, 3.93, 35.24], [7.32, 4.54, 34.84], [6.04, 7.12, 34.82], [7.54, 6.18, 33.72], [6.05, 3.58, 33.9], [6.21, 5.15, 32.61], [7.22, 2.58, 32.78], [9.82, 3.26, 32.5], [8.79, 5.81, 32.51], [10.21, 4.84, 31.14], [8.83, 7.52, 31.47], [9.03, 3.68, 30.19], [9.78, 6.47, 30.33]], "relaxed_positions_A": [[8.85, 6.67, 6.76], [3.6, 9.08, 6.76], [4.66, 7.72, 7.93], [9.91, 8.03, 7.93], [2.77, 10.4, 8.2], [8.02, 5.36, 8.2], [1.24, 8.83, 8.95], [9.36, 3.8, 9.07], [6.49, 6.92, 8.95], [4.11, 1.45, 9.07], [3.59, 6.32, 9.14], [8.84, 9.43, 9.14], [6.58, 4.08, 9.48], [1.33, 1.18, 9.47], [9.35, 6.61, 9.53], [4.09, 9.14, 9.53], [7.81, 7.96, 10.5], [7.98, 2.77, 10.42], [2.74, 2.49, 10.42], [2.55, 7.79, 10.5], [5.15, 0.3, 10.56], [10.4, 4.95, 10.56], [0.03, 10.23, 10.44], [5.27, 5.52, 10.44], [9.38, 1.3, 11.56], [4.13, 3.96, 11.56], [6.36, 9.26, 11.6], [1.11, 6.5, 11.6], [3.66, 1.14, 11.89], [1.59, 9.36, 11.88], [6.84, 6.39, 11.88], [8.91, 4.12, 11.89], [3.96, 6.82, 12.0], [6.53, 1.61, 11.8], [9.21, 8.94, 12.01], [1.27, 3.64, 11.8], [2.63, 5.23, 12.8], [7.88, 0.02, 12.8], [10.2, 2.61, 13.14], [0.32, 7.91, 13.15], [5.57, 7.84, 13.15], [4.94, 2.64, 13.14], [7.87, 5.25, 13.51], [2.62, 0.0, 13.51], [6.51, 3.66, 14.31], [3.98, 8.91, 14.31], [1.26, 1.59, 14.31], [9.23, 6.84, 14.31], [6.84, 9.36, 14.44], [8.91, 1.14, 14.44], [3.66, 4.11, 14.44], [1.59, 6.39, 14.44], [1.14, 9.23, 14.77], [6.39, 6.51, 14.77], [4.11, 1.26, 14.77], [9.36, 3.98, 14.77], [2.62, 2.62, 15.8], [2.62, 7.87, 15.8], [7.87, 7.87, 15.8], [7.87, 2.62, 15.8], [0.0, 5.59, 15.8], [5.25, 10.16, 15.8], [5.25, 4.91, 15.8], [0.0, 0.34, 15.8], [4.11, 6.51, 16.83], [9.36, 9.23, 16.83], [1.14, 3.98, 16.83], [6.39, 1.26, 16.83], [8.91, 6.39, 17.16], [6.84, 4.11, 17.16], [1.59, 1.14, 17.16], [3.66, 9.36, 17.16], [9.23, 1.59, 17.28], [1.26, 6.84, 17.28], [3.98, 3.66, 17.28], [6.51, 8.91, 17.28], [7.87, 0.0, 18.08], [2.62, 5.25, 18.08], [4.91, 7.87, 18.42], [5.59, 2.62, 18.42], [0.34, 2.62, 18.42], [10.16, 7.87, 18.42], [2.62, 0.0, 18.76], [7.87, 5.25, 18.76], [1.26, 8.91, 19.56], [9.23, 3.66, 19.56], [6.51, 6.84, 19.56], [3.98, 1.59, 19.56], [1.59, 4.11, 19.69], [3.66, 6.39, 19.69], [8.91, 9.36, 19.69], [6.84, 1.14, 19.69], [6.39, 3.98, 20.02], [1.14, 1.26, 20.02], [9.36, 6.51, 20.02], [4.11, 9.23, 20.02], [7.87, 7.87, 21.05], [7.87, 2.62, 21.05], [2.62, 2.62, 21.05], [2.62, 7.87, 21.05], [5.25, 0.34, 21.05], [0.0, 4.91, 21.05], [0.0, 10.16, 21.05], [5.25, 5.59, 21.05], [9.36, 1.26, 22.08], [4.11, 3.98, 22.08], [6.39, 9.23, 22.08], [1.14, 6.51, 22.08], [3.66, 1.14, 22.41], [1.59, 9.36, 22.41], [6.84, 6.39, 22.41], [8.91, 4.11, 22.41], [3.98, 6.84, 22.53], [6.51, 1.59, 22.53], [9.23, 8.91, 22.53], [1.26, 3.66, 22.53], [2.64, 5.22, 23.31], [7.89, 0.03, 23.31], [10.16, 2.62, 23.68], [0.32, 7.88, 23.69], [5.57, 7.86, 23.68], [4.91, 2.63, 23.67], [7.9, 5.28, 24.04], [2.65, 10.46, 24.03], [6.54, 3.7, 24.74], [4.01, 8.9, 25.02], [1.29, 1.55, 24.75], [9.26, 6.85, 25.02], [6.85, 9.38, 24.94], [8.89, 1.17, 24.9], [3.65, 4.08, 24.89], [1.59, 6.37, 24.93], [1.16, 9.2, 25.24], [6.41, 6.55, 25.24], [4.16, 1.23, 25.25], [9.39, 4.01, 25.28], [2.65, 2.56, 26.27], [2.54, 7.73, 26.35], [7.78, 8.01, 26.34], [7.88, 2.69, 26.27], [0.14, 5.58, 26.31], [5.37, 10.18, 26.29], [5.24, 4.93, 26.27], [10.5, 0.31, 26.28], [3.95, 6.37, 27.19], [9.2, 9.35, 27.19], [1.24, 3.97, 27.29], [6.42, 1.29, 27.36], [6.8, 4.1, 27.62], [1.54, 1.18, 27.63], [9.24, 1.67, 27.66], [1.28, 6.7, 27.75], [4.02, 3.55, 27.67], [6.5, 9.04, 27.76], [7.96, 10.48, 28.56], [2.71, 5.21, 28.56], [5.68, 2.72, 28.79], [0.33, 2.56, 28.75], [1.12, 4.31, 30.1], [7.26, 1.63, 30.09], [2.02, 1.81, 49.12], [0.84, 9.69, 49.12], [1.96, 8.55, 48.12], [0.9, 0.67, 48.12], [0.79, 2.5, 47.05], [2.07, 10.37, 47.06], [4.64, 0.48, 46.84], [3.46, 8.35, 46.84], [4.71, 2.09, 45.76], [3.39, 9.96, 45.76], [3.43, 1.15, 44.74], [4.68, 9.03, 44.74], [2.06, 9.63, 44.38], [0.79, 1.75, 44.38], [2.16, 0.79, 43.37], [0.7, 8.66, 43.37], [0.83, 10.33, 42.34], [2.04, 7.71, 42.35], [4.65, 8.36, 41.99], [3.44, 0.48, 41.98], [4.78, 10.03, 40.96], [3.32, 2.15, 40.96], [3.45, 9.07, 39.93], [4.66, 1.2, 39.94], [2.03, 1.85, 39.58], [0.81, 9.72, 39.57], [2.16, 8.76, 38.55], [0.7, 0.89, 38.55], [0.83, 7.81, 37.52], [2.04, 10.44, 37.53], [4.65, 0.58, 37.17], [3.44, 8.45, 37.16], [4.78, 2.25, 36.14], [3.32, 10.13, 36.14], [3.38, 1.32, 35.16], [4.68, 9.18, 35.1], [2.05, 9.79, 34.76], [0.76, 1.9, 34.71], [2.07, 1.0, 33.78], [0.76, 8.82, 33.77], [0.92, 10.41, 32.64], [1.97, 7.79, 32.66], [4.72, 8.45, 32.38], [3.56, 0.69, 32.56], [4.6, 10.29, 31.44], [3.49, 2.43, 31.5], [3.37, 9.24, 30.46], [4.51, 1.27, 30.33], [2.02, 7.06, 49.12], [0.84, 4.44, 49.12], [1.96, 3.3, 48.12], [0.9, 5.92, 48.12], [0.79, 7.75, 47.05], [2.07, 5.12, 47.06], [4.64, 5.73, 46.84], [3.46, 3.1, 46.84], [4.71, 7.34, 45.76], [3.39, 4.71, 45.76], [3.43, 6.4, 44.74], [4.68, 3.78, 44.74], [2.06, 4.38, 44.38], [0.79, 7.0, 44.38], [2.16, 6.04, 43.37], [0.7, 3.41, 43.37], [0.83, 5.08, 42.34], [2.04, 2.46, 42.35], [4.65, 3.11, 41.99], [3.44, 5.73, 41.98], [4.78, 4.78, 40.96], [3.32, 7.4, 40.96], [3.45, 3.82, 39.93], [4.66, 6.45, 39.94], [2.03, 7.1, 39.58], [0.81, 4.47, 39.57], [2.16, 3.51, 38.55], [0.7, 6.14, 38.55], [0.83, 2.56, 37.52], [2.04, 5.19, 37.53], [4.65, 5.83, 37.17], [3.44, 3.2, 37.16], [4.78, 7.5, 36.14], [3.32, 4.88, 36.14], [3.38, 6.57, 35.2], [4.75, 3.95, 35.19], [2.06, 4.48, 34.76], [0.82, 7.16, 34.79], [2.09, 6.13, 33.82], [0.57, 3.6, 33.61], [0.88, 5.22, 32.67], [1.92, 2.53, 32.54], [4.51, 3.34, 32.64], [3.57, 5.9, 32.67], [4.63, 5.1, 31.53], [3.38, 7.72, 31.43], [3.95, 3.82, 30.3], [4.07, 6.4, 30.28], [7.27, 1.81, 49.12], [6.09, 9.69, 49.12], [7.21, 8.55, 48.12], [6.15, 0.67, 48.12], [6.04, 2.5, 47.05], [7.32, 10.37, 47.06], [9.89, 0.48, 46.84], [8.71, 8.35, 46.84], [9.96, 2.09, 45.76], [8.64, 9.96, 45.76], [8.68, 1.15, 44.74], [9.93, 9.03, 44.74], [7.31, 9.63, 44.38], [6.04, 1.75, 44.38], [7.41, 0.79, 43.37], [5.95, 8.66, 43.37], [6.08, 10.33, 42.34], [7.29, 7.71, 42.35], [9.9, 8.36, 41.99], [8.69, 0.48, 41.98], [10.03, 10.03, 40.96], [8.57, 2.15, 40.96], [8.7, 9.07, 39.93], [9.91, 1.2, 39.94], [7.28, 1.85, 39.58], [6.06, 9.72, 39.57], [7.41, 8.76, 38.55], [5.95, 0.89, 38.55], [6.08, 7.81, 37.52], [7.29, 10.44, 37.53], [9.9, 0.58, 37.17], [8.69, 8.45, 37.16], [10.03, 2.25, 36.14], [8.57, 10.13, 36.14], [8.64, 1.3, 35.15], [9.93, 9.18, 35.11], [7.3, 9.76, 34.74], [6.03, 1.89, 34.73], [7.34, 0.96, 33.72], [6.02, 8.76, 33.77], [6.15, 10.43, 32.6], [7.28, 7.8, 32.59], [9.98, 8.43, 32.4], [8.75, 0.64, 32.48], [9.88, 10.25, 31.48], [8.51, 2.29, 31.16], [8.68, 9.2, 30.4], [10.02, 1.15, 30.35], [7.27, 7.06, 49.12], [6.09, 4.44, 49.12], [7.21, 3.3, 48.12], [6.15, 5.92, 48.12], [6.04, 7.75, 47.05], [7.32, 5.12, 47.06], [9.89, 5.73, 46.84], [8.71, 3.1, 46.84], [9.96, 7.34, 45.76], [8.64, 4.71, 45.76], [8.68, 6.4, 44.74], [9.93, 3.78, 44.74], [7.31, 4.38, 44.38], [6.04, 7.0, 44.38], [7.41, 6.04, 43.37], [5.95, 3.41, 43.37], [6.08, 5.08, 42.34], [7.29, 2.46, 42.35], [9.9, 3.11, 41.99], [8.69, 5.73, 41.98], [10.03, 4.78, 40.96], [8.57, 7.4, 40.96], [8.7, 3.82, 39.93], [9.91, 6.45, 39.94], [7.28, 7.1, 39.58], [6.06, 4.47, 39.57], [7.41, 3.51, 38.55], [5.95, 6.14, 38.55], [6.08, 2.56, 37.52], [7.29, 5.19, 37.53], [9.9, 5.83, 37.17], [8.69, 3.2, 37.16], [10.03, 7.5, 36.14], [8.57, 4.88, 36.14], [8.7, 6.55, 35.12], [9.92, 3.93, 35.13], [7.31, 4.55, 34.73], [6.05, 7.14, 34.72], [7.55, 6.2, 33.6], [6.05, 3.6, 33.78], [6.22, 5.16, 32.5], [7.22, 2.59, 32.68], [9.83, 3.27, 32.39], [8.82, 5.83, 32.41], [10.19, 4.86, 31.02], [8.81, 7.56, 31.34], [9.02, 3.71, 30.07], [9.73, 6.49, 30.21]], "largest_force_eV_per_A": 0.073}, "notes_on_the_results": {"warnings": ["Ho₂O₃'s bare levels, and so the dipole, are those of its partly filled plane, and may be far from a real surface's. So may the line-up, where the crystals hardly bond."]}, "run_times": ["structure search with the learned potential PET-MAD and D3 (352 atoms): 1,134 s on 16 vCPUs (AMD EPYC).", "r²SCAN+rVV10 potentials and edges of a bulk crystal in our DFT code, 2 runs (6 to 40 atoms): 7 to 13 s each on 16 vCPUs (Intel Xeon).", "HSE06 band edges of a bulk crystal in our DFT code (40 atoms): 229 s on 60 vCPUs (Intel Xeon).", "HSE06 band edges of a bulk crystal in our DFT code (6 atoms): 8 s on 16 vCPUs (AMD EPYC).", "r²SCAN+rVV10 relaxation of a slab in our DFT code, 5 runs (160 to 352 atoms): 144 to 3,208 s each on 16 vCPUs (AMD EPYC, Intel Xeon).", "r²SCAN+rVV10 single point of a slab in our DFT code, 5 runs (160 to 352 atoms): 85 to 1,186 s each on 16 vCPUs (AMD EPYC, Intel Xeon)."]}